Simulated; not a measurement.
{"formula": "CsBaAs3", "space_group": "C2/m", "property": "band gap", "method": {"name": "HSE06, without phonons or spin–orbit coupling, but for the values that name the coupling", "program": "dft", "known_error": "In our tests on 150 semiconductors to which it gave 1 to 4 eV, HSE06 missed the measured gap by 0.3 eV on average, and was up to about 1 eV too narrow in ionic ones."}, "notes": ["HSE06's band edges were sought on its k-mesh, at points where the ground state's bands lie at or near their edges, and where its own levels pointed to a narrower gap. So a place that symmetry doesn't fix is usually taken from those bands, and is only rough.", "Coordinates of k are in the reciprocal axes of the conventional cell."], "values": {"band_gap_eV": 1.08, "gap_type": "indirect", "valence_top_at": "near k = (0, 0.73, 0.5)", "conduction_bottom_at": "near k = (0.08, 0, −0.25)", "least_direct_gap_eV": 1.16, "least_direct_gap_at": "near k = (0, 0.69, 0.5)", "band_gap_with_spin_orbit_eV": 1.07}, "structure": {"cell": {"a": 9.641, "b": 8.702, "c": 9.529, "beta": 119.44}, "sites": [["Cs", "4g", 0, 0.2344, 0], ["Ba", "4i", 0.2609, 0, 0.4857], ["As", "4i", 0.1899, 0, 0.7833], ["As", "8j", 0.0403, 0.2347, 0.6458]], "relaxed_in": "r²SCAN+rVV10", "starting_structure": "a guess, made by putting other elements into another crystal's structure, and relaxing or resizing it with learned potentials"}, "ground_state": {"method": "r²SCAN+rVV10", "program": "dft", "energy_above_hull_meV_per_atom": 16, "band_gap_eV": 0.72, "magnetic_order": "none"}, "notes_on_the_results": {"notes": ["The gap with spin–orbit coupling is HSE06's, less the 0.01 eV that the coupling takes from the gap in r²SCAN on this structure."]}, "run_times": {"this_property": ["HSE06 single point with band energies (10 atoms, 45 k-points, bands at 11 k-points): 26 s on 16 vCPUs (AMD EPYC).", "r²SCAN single point, 2 runs (10 atoms): 9 s (36 k-points) and 16 s (128 k-points) on 4 vCPUs (AMD EPYC).", "r²SCAN single point with band energies, 3 runs (10 atoms, 72 k-points): from 10 s (bands at 72 k-points) to 16 s (bands at 108 k-points) on 16 vCPUs (AMD EPYC), summing to 36 s.", "r²SCAN+SOC single point with band energies (10 atoms, 45 k-points, with a search for the band edges over many further k-points): 18 s on 16 vCPUs (AMD EPYC).", "Together these used 23 vCPU-minutes.", "Of these, the runs added for a study of the band edges with spin–orbit coupling (methods run: r²SCAN, r²SCAN+SOC) used 16 vCPU-minutes.", "A calculation may also rest on runs that weren't added for it."]}}